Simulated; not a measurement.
{"series": "Thermal ALD from Ni(iPr-amd)2 and AlCl3 and then H2", "what_changes": "the film or its face", "about": "These values are gathered from the members' own records, and the series may have further members that aren't given here. A pair of members is compared in the methods that have both. The methods disagree on it if two put it in opposite orders, each by more than any stated margin, and it's otherwise too close to tell if one is within that margin. Signs are counted likewise. A percentage is null where the mean size is within the margin. Agreement between methods doesn't show that they're right.", "quantities": [{"quantity": "the lowest temperature at which one dose of the precursor by itself leaves a C atom a nm² in broken ligands, in K", "methods_and_checks": ["Our own mean-field simulations of thermal ALD on one face of the film, every 25 °C from 50 to 650 °C, with rate constants from plane-wave DFT: rev-vdW-DF2's structures and vibrations, and each functional's single points. Doses are 10 Pa of the precursor for 2 s and 100 Pa of each co-reactant for 10 s. optB88-vdW is close kin to rev-vdW-DF2, and RPBE has no dispersion, which can give a molecule a false barrier to landing. The model has only the film's own surface and buries free carbon only where a quantity says so, so it can miss the decomposition that ends a real window. It assumes that by-products never return, so that an uphill cycle can run, that a dose of Si or B limits itself, and that just one layer of a compound film can react in a cycle, and mixes freely. It also assumes that H and a co-reactant's own species don't crowd the precursor's, though in DFT's layers they do. Many windows rest on that, so a note gives rev-vdW-DF2's value with shared crowding where it differs. Each cycle has its own list of steps, whose choice can change a carbon-bearing precursor's growth hundreds of times, and decide whether there is any. A full layer can jam, since a step's products need their whole size in it, which can give a false lack of growth. Growth can be very sensitive to those sizes: making one residue 7% smaller cut one cycle's a hundredfold, and giving fragments that differ only in H their own sizes, in place of one, moved some onsets by over 200 K, in several functionals alike. Growth counts as the film's where it's near its composition, the precursor doesn't go on depositing with its residues, and no one foreign solid stays favoured, with over one atom a nm² of its foreign elements on the face, through all the doses (in unlimited growth, the precursor's) of the last cycle, or of most of the last ones where they swing. One usually is after some dose, so a real film may be impure. Growth doesn't count as self-limited where a longer dose of the precursor, or of a co-reactant with Al or Zn, was found to raise the deposit steeply, to several layers. All four functionals put every checked deposition from a halide, a carbonyl or RuO4 too far uphill, by about half of its enthalpy's mean size, so a lack of growth, or etching, may be false even where they agree. This model missed our pass mark against published processes (70% of each outcome right, and temperatures within 50 K, better than guessing their median and 75% in order). So did an earlier version, whose cases guided its changes. It ran at its own doses, on flat faces, and is fitted to no case, but wasn't built blind to any. Growth counted, self-limited or not, at any temperature that the paper tried, unless one foreign solid stayed favoured. The figures are rev-vdW-DF2's. Its new cases are too few for a pass. Of 6 processes that grew the metal, it grew it in 3, but all of those are just old cases with one more dose. In 6 that grew an oxide or a nitride, it grew no metal, but nothing else either. For 7 precursors, its temperatures of decomposition were a mean 219 K from the published ones (42% of the absolute temperature; +162 K with its sign), or 120 K (23%; +40 K) if their carbon can become graphite, against 85 K for guessing their median. Many of the published ones are only upper bounds, and one is disputed. On the old cases, which are no test of the changes, it grew the metal in 19 of the 24 that did (RPBE in 4, and rev-vdW-DF2 in 2 if every adsorbate crowds every other), and wrongly in 3 of the 11 that didn't. It was off by 78 K (16%; +58 K) in 18 lowest reported temperatures of growth, against 47 K for guessing, and by 267 K (50%; +255 K) in 8 of decomposition, or 126 K (24%; +37 K) with graphite, against 86 K. Temperatures outside 50 to 650 °C count as those ends, and without graphite 9 of the 15 precursors didn't decompose below 650 °C. Most of the processes that grew the metal burn the ligands of Ru, Rh or Ir, and none confirms the model's growth from a chloride, or of a silicide or an aluminide. The model also missed our pass mark on published processes for Co, Cu, Ni, Pt, W and four nitrides, with no silicide or aluminide among them. They were listed beforehand, but the model was then changed after runs on closely related cycles, and a few weren't calculated. In rev-vdW-DF2 it grew the metal in 13 of 15 that did (7 if every adsorbate crowds every other, and 4 in RPBE), though two of those were only a Cu precursor's own decomposition. The count stayed at 13 until more of nitrogen's steps were added, which made it 14, but that came after these results had been seen, so the gain is no test. It grew the metal in just 2 of 12 more that had been set aside as poorer tests. It grew a conducting nitride in 2 of 10 that did, and only from 450 °C. Of 28 that gave an oxide, another nitride or nothing, it wrongly grew the conductor in 11 (4 with that crowding), and nothing in 14. With O₂ or O₃ as the only co-reactant, all 12 processes of Co, Cu, Ni and W really gave oxides, but it gave the metal in 7. It was off by a mean 122 K (23% of the absolute temperature; +89 K with its sign) in 11 lowest reported temperatures of growth, most of all on the nitrides, against 79 K for guessing their median. In 11 temperatures of decomposition, many only bounds and none on Cu or Ni, it was off by 264 K (51%; +264 K), or 135 K (26%; +84 K) with graphite, against 66 K. Those figures count as 650 °C the 2 that didn't grow below that, and the 7 that didn't decompose (1 with graphite)."], "members": [{"member": "NiAl(100)", "note": "None up to 923 K in RPBE. Perhaps lower in rev-vdW-DF2, r²SCAN+rVV10 and optB88-vdW. The precursor's carbon has no sink in the model's main runs, so any that stays shuts the face, and limits the growth by assumption. A lack of deposition by the precursor alone, or a window's upper end, is therefore no sign that it's stable. In the other limit, if its carbon can also become graphite with no barrier, which may be too easy, the precursor alone still stops up to 650 °C in rev-vdW-DF2. Other residues, or fragments that don't reach bare C, can still shut the face, so that is no sign of stability either.", "rev-vdW-DF2": 323.0, "r²SCAN+rVV10": 323.0, "optB88-vdW": 323.0}, {"member": "NiAl(110)", "note": "None up to 923 K in RPBE. Perhaps lower in rev-vdW-DF2, r²SCAN+rVV10 and optB88-vdW. As the precursor lands, a ligand already lets go of much of its hold on the metal, so its binding includes that, and its first barriers aren't those of the whole molecule. Whether a search finds such a form is partly chance, and can make similar precursors' binding differ by over 2 eV. The precursor's carbon has no sink in the model's main runs, so any that stays shuts the face, and limits the growth by assumption. A lack of deposition by the precursor alone, or a window's upper end, is therefore no sign that it's stable. In the other limit, if its carbon can also become graphite with no barrier, which may be too easy, the precursor alone first goes on depositing at 450 °C in rev-vdW-DF2. Only bare C atoms and chains become graphite, so any other fragments can jam the face, and delay that by over 100 K.", "rev-vdW-DF2": 323.0, "r²SCAN+rVV10": 323.0, "optB88-vdW": 323.0}, {"member": "Ni₂Al₃(10-11)", "note": "Perhaps lower in optB88-vdW and RPBE. With shared crowding, 323 K. As the precursor lands, a ligand already lets go of much of its hold on the metal, so its binding includes that, and its first barriers aren't those of the whole molecule. Whether a search finds such a form is partly chance, and can make similar precursors' binding differ by over 2 eV. The precursor's carbon has no sink in the model's main runs, so any that stays shuts the face, and limits the growth by assumption. A lack of deposition by the precursor alone, or a window's upper end, is therefore no sign that it's stable. In the other limit, if its carbon can also become graphite with no barrier, which may be too easy, the precursor alone still stops up to 650 °C in rev-vdW-DF2. Other residues, or fragments that don't reach bare C, can still shut the face, so that is no sign of stability either. Near or below the simulated amounts of N*, DFT's layers rebuild the face or react, so their saturation is unsure, and a real face may go on reacting.", "rev-vdW-DF2": 348.0, "r²SCAN+rVV10": 398.0, "optB88-vdW": 323.0, "RPBE": 323.0}], "agreement": {"margin": 25.0, "all methods but RPBE": {"on_each_member's_sign": {"agree": 3, "disagree": 0}, "on_each_pair's_order": {"agree": 0, "disagree": 0, "too_close_to_tell": 3}}, "all methods": {"on_each_member's_sign": {"agree": 3, "disagree": 0}, "on_each_pair's_order": {"agree": 0, "disagree": 0, "too_close_to_tell": 3}}, "r²SCAN+rVV10 against rev-vdW-DF2": {"on_each_member's_sign": {"agree": 3, "disagree": 0}, "on_each_pair's_order": {"agree": 0, "disagree": 0, "too_close_to_tell": 3}, "mean_difference": 16.7, "mean_absolute_difference_as_percent_of_the_mean_size": 5.0, "mean_absolute_difference_in_changes_between_members_as_percent_of_their_mean_size": null}, "optB88-vdW against rev-vdW-DF2": {"on_each_member's_sign": {"agree": 3, "disagree": 0}, "on_each_pair's_order": {"agree": 0, "disagree": 0, "too_close_to_tell": 3}, "mean_difference": -8.33, "mean_absolute_difference_as_percent_of_the_mean_size": 2.5, "mean_absolute_difference_in_changes_between_members_as_percent_of_their_mean_size": null}}}, {"quantity": "the width of the film's window of self-limited growth up to 400 °C, in K (25 for each temperature in it)", "methods_and_checks": ["Our own mean-field simulations of thermal ALD on one face of the film, every 25 °C from 50 to 650 °C, with rate constants from plane-wave DFT: rev-vdW-DF2's structures and vibrations, and each functional's single points. Doses are 10 Pa of the precursor for 2 s and 100 Pa of each co-reactant for 10 s. optB88-vdW is close kin to rev-vdW-DF2, and RPBE has no dispersion, which can give a molecule a false barrier to landing. The model has only the film's own surface and buries free carbon only where a quantity says so, so it can miss the decomposition that ends a real window. It assumes that by-products never return, so that an uphill cycle can run, that a dose of Si or B limits itself, and that just one layer of a compound film can react in a cycle, and mixes freely. It also assumes that H and a co-reactant's own species don't crowd the precursor's, though in DFT's layers they do. Many windows rest on that, so a note gives rev-vdW-DF2's value with shared crowding where it differs. Each cycle has its own list of steps, whose choice can change a carbon-bearing precursor's growth hundreds of times, and decide whether there is any. A full layer can jam, since a step's products need their whole size in it, which can give a false lack of growth. Growth can be very sensitive to those sizes: making one residue 7% smaller cut one cycle's a hundredfold, and giving fragments that differ only in H their own sizes, in place of one, moved some onsets by over 200 K, in several functionals alike. Growth counts as the film's where it's near its composition, the precursor doesn't go on depositing with its residues, and no one foreign solid stays favoured, with over one atom a nm² of its foreign elements on the face, through all the doses (in unlimited growth, the precursor's) of the last cycle, or of most of the last ones where they swing. One usually is after some dose, so a real film may be impure. Growth doesn't count as self-limited where a longer dose of the precursor, or of a co-reactant with Al or Zn, was found to raise the deposit steeply, to several layers. All four functionals put every checked deposition from a halide, a carbonyl or RuO4 too far uphill, by about half of its enthalpy's mean size, so a lack of growth, or etching, may be false even where they agree. This model missed our pass mark against published processes (70% of each outcome right, and temperatures within 50 K, better than guessing their median and 75% in order). So did an earlier version, whose cases guided its changes. It ran at its own doses, on flat faces, and is fitted to no case, but wasn't built blind to any. Growth counted, self-limited or not, at any temperature that the paper tried, unless one foreign solid stayed favoured. The figures are rev-vdW-DF2's. Its new cases are too few for a pass. Of 6 processes that grew the metal, it grew it in 3, but all of those are just old cases with one more dose. In 6 that grew an oxide or a nitride, it grew no metal, but nothing else either. For 7 precursors, its temperatures of decomposition were a mean 219 K from the published ones (42% of the absolute temperature; +162 K with its sign), or 120 K (23%; +40 K) if their carbon can become graphite, against 85 K for guessing their median. Many of the published ones are only upper bounds, and one is disputed. On the old cases, which are no test of the changes, it grew the metal in 19 of the 24 that did (RPBE in 4, and rev-vdW-DF2 in 2 if every adsorbate crowds every other), and wrongly in 3 of the 11 that didn't. It was off by 78 K (16%; +58 K) in 18 lowest reported temperatures of growth, against 47 K for guessing, and by 267 K (50%; +255 K) in 8 of decomposition, or 126 K (24%; +37 K) with graphite, against 86 K. Temperatures outside 50 to 650 °C count as those ends, and without graphite 9 of the 15 precursors didn't decompose below 650 °C. Most of the processes that grew the metal burn the ligands of Ru, Rh or Ir, and none confirms the model's growth from a chloride, or of a silicide or an aluminide. The model also missed our pass mark on published processes for Co, Cu, Ni, Pt, W and four nitrides, with no silicide or aluminide among them. They were listed beforehand, but the model was then changed after runs on closely related cycles, and a few weren't calculated. In rev-vdW-DF2 it grew the metal in 13 of 15 that did (7 if every adsorbate crowds every other, and 4 in RPBE), though two of those were only a Cu precursor's own decomposition. The count stayed at 13 until more of nitrogen's steps were added, which made it 14, but that came after these results had been seen, so the gain is no test. It grew the metal in just 2 of 12 more that had been set aside as poorer tests. It grew a conducting nitride in 2 of 10 that did, and only from 450 °C. Of 28 that gave an oxide, another nitride or nothing, it wrongly grew the conductor in 11 (4 with that crowding), and nothing in 14. With O₂ or O₃ as the only co-reactant, all 12 processes of Co, Cu, Ni and W really gave oxides, but it gave the metal in 7. It was off by a mean 122 K (23% of the absolute temperature; +89 K with its sign) in 11 lowest reported temperatures of growth, most of all on the nitrides, against 79 K for guessing their median. In 11 temperatures of decomposition, many only bounds and none on Cu or Ni, it was off by 264 K (51%; +264 K), or 135 K (26%; +84 K) with graphite, against 66 K. Those figures count as 650 °C the 2 that didn't grow below that, and the 7 that didn't decompose (1 with graphite)."], "members": [{"member": "NiAl(100)", "note": "The precursor's carbon has no sink in the model's main runs, so any that stays shuts the face, and limits the growth by assumption. A lack of deposition by the precursor alone, or a window's upper end, is therefore no sign that it's stable. In the other limit, if its carbon can also become graphite with no barrier, which may be too easy, the precursor alone still stops up to 650 °C in rev-vdW-DF2. Other residues, or fragments that don't reach bare C, can still shut the face, so that is no sign of stability either.", "rev-vdW-DF2": 0.0, "r²SCAN+rVV10": 0.0, "optB88-vdW": 0.0, "RPBE": 0.0}, {"member": "NiAl(110)", "note": "As the precursor lands, a ligand already lets go of much of its hold on the metal, so its binding includes that, and its first barriers aren't those of the whole molecule. Whether a search finds such a form is partly chance, and can make similar precursors' binding differ by over 2 eV. The precursor's carbon has no sink in the model's main runs, so any that stays shuts the face, and limits the growth by assumption. A lack of deposition by the precursor alone, or a window's upper end, is therefore no sign that it's stable. In the other limit, if its carbon can also become graphite with no barrier, which may be too easy, the precursor alone first goes on depositing at 450 °C in rev-vdW-DF2. Only bare C atoms and chains become graphite, so any other fragments can jam the face, and delay that by over 100 K.", "rev-vdW-DF2": 0.0, "r²SCAN+rVV10": 0.0, "optB88-vdW": 0.0, "RPBE": 0.0}, {"member": "Ni₂Al₃(10-11)", "note": "As the precursor lands, a ligand already lets go of much of its hold on the metal, so its binding includes that, and its first barriers aren't those of the whole molecule. Whether a search finds such a form is partly chance, and can make similar precursors' binding differ by over 2 eV. The precursor's carbon has no sink in the model's main runs, so any that stays shuts the face, and limits the growth by assumption. A lack of deposition by the precursor alone, or a window's upper end, is therefore no sign that it's stable. In the other limit, if its carbon can also become graphite with no barrier, which may be too easy, the precursor alone still stops up to 650 °C in rev-vdW-DF2. Other residues, or fragments that don't reach bare C, can still shut the face, so that is no sign of stability either. Near or below the simulated amounts of N*, DFT's layers rebuild the face or react, so their saturation is unsure, and a real face may go on reacting.", "rev-vdW-DF2": 0.0, "r²SCAN+rVV10": 0.0, "optB88-vdW": 0.0, "RPBE": 0.0}], "agreement": {"margin": 25.0, "all methods but RPBE": {"on_each_member's_sign": {"agree": 0, "disagree": 0, "too_close_to_tell": 3}, "on_each_pair's_order": {"agree": 0, "disagree": 0, "too_close_to_tell": 3}}, "all methods": {"on_each_member's_sign": {"agree": 0, "disagree": 0, "too_close_to_tell": 3}, "on_each_pair's_order": {"agree": 0, "disagree": 0, "too_close_to_tell": 3}}, "r²SCAN+rVV10 against rev-vdW-DF2": {"on_each_member's_sign": {"agree": 0, "disagree": 0, "too_close_to_tell": 3}, "on_each_pair's_order": {"agree": 0, "disagree": 0, "too_close_to_tell": 3}, "mean_difference": 0.0, "mean_absolute_difference_as_percent_of_the_mean_size": null, "mean_absolute_difference_in_changes_between_members_as_percent_of_their_mean_size": null}, "optB88-vdW against rev-vdW-DF2": {"on_each_member's_sign": {"agree": 0, "disagree": 0, "too_close_to_tell": 3}, "on_each_pair's_order": {"agree": 0, "disagree": 0, "too_close_to_tell": 3}, "mean_difference": 0.0, "mean_absolute_difference_as_percent_of_the_mean_size": null, "mean_absolute_difference_in_changes_between_members_as_percent_of_their_mean_size": null}, "RPBE against rev-vdW-DF2": {"on_each_member's_sign": {"agree": 0, "disagree": 0, "too_close_to_tell": 3}, "on_each_pair's_order": {"agree": 0, "disagree": 0, "too_close_to_tell": 3}, "mean_difference": 0.0, "mean_absolute_difference_as_percent_of_the_mean_size": null, "mean_absolute_difference_in_changes_between_members_as_percent_of_their_mean_size": null}}}]}